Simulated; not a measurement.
{"formula": "La3TcO7", "space_group": "Cmcm", "property": "effective masses", "method": {"name": "r²SCAN without spin–orbit coupling or phonons, as the bare bands' conductivity masses, averaged over each edge's carriers at 300 K", "program": "The DFT code and BoltzTraP2 26.3.1"}, "notes": ["A carrier's mass is the harmonic mean over directions.", "The distance to the next band is the least at one k-point, among the states within 0.1 eV of the edge.", "The moments are held in their order, which a real crystal may have lost at 300 K. Another order, even of nearly the same energy, can halve or double a heavy mass.", "Values are capped at 50 mₑ. A heavier mass is only rough, and the interpolation's noise can make it far too light.", "Coordinates of k are in the reciprocal axes of the conventional cell.", "The remaining notes are on the crystal's structure and ground state.", "r²SCAN can choose the wrong magnetic order, or give one to a crystal that really has none."], "caution": "Some of these results are doubtful; see the notes after them.", "structure": {"cell": {"a": 11.15, "b": 7.433, "c": 7.728}, "sites": [["La", "4a", 0, 0, 0], ["La", "8g", 0.2189, 0.3148, 0.25], ["Tc", "4b", 0, 0.5, 0], ["O", "4c", 0, 0.4247, 0.25], ["O", "8g", 0.1299, 0.0295, 0.25], ["O", "16h", 0.1232, 0.3181, 0.5393]], "relaxed_in": "r²SCAN", "starting_structure": "a guess, made by putting other elements into another crystal's structure, and relaxing or resizing it with learned potentials"}, "values": {"electron_mass_mₑ": 4.8, "electron_masses_by_direction_mₑ": {"along b": 1.8, "along a": 22, "along c": "over 50"}, "electron_density_of_states_mass_mₑ": 6.6, "effective_density_of_conduction_states_at_300_K_per_cm3": 4.2e+20, "conduction_bottom_at": "Γ", "distance_to_the_next_conduction_band_of_its_spin_eV": 0.73, "hole_mass_mₑ": 5.4, "hole_masses_by_direction_mₑ": {"along c": 3.2, "along a": 6.0, "along b": 13}, "hole_density_of_states_mass_mₑ": 5.6, "effective_density_of_valence_states_at_300_K_per_cm3": 3.3e+20, "valence_top_at": "zone-boundary point k = (0, 0, 0.5)", "distance_to_the_next_valence_band_of_its_spin_eV": 0.03}, "ground_state": {"method": "r²SCAN", "program": "dft", "energy_above_hull_meV_per_atom": 6, "magnetic_order": "antiferromagnetic"}, "notes_on_the_results": {"notes": ["Electrons, whose edge lies at Γ: 1.75 mₑ along b, 21.7 along a and 200 along c, with a harmonic mean of 4.81. Their density-of-states mass, with all bands and valleys, is 6.58 mₑ. At the edge's own wavevector, the next band of its spin lies 0.77 eV higher. Among the states within 0.1 eV of the edge, that vertical distance falls to about 0.73 eV.", "HSE06 puts the valence top at zone-boundary point k = (1, 0, 0), so the holes' masses may differ from these.", "The gap of these bands, 0.34 eV, is well under HSE06's, 1.63, but HSE06 can overstate the gaps of such compounds, so either may be the nearer.", "The real crystal may be a metal, without these band edges.", "The remaining notes are on the crystal's structure and ground state.", "Without a U, the gap in r²SCAN of a compound with moments on an open d shell can be several times too narrow."], "on_the_method": {"known_error": "We have no test on magnets or on bands as narrow as its electrons' and holes', whose masses depend strongly on the functional, and whose real carriers often hop as small polarons."}}, "run_times": {"this_property": ["r²SCAN single point with band energies, 5 runs (22 atoms, 192 k-points, spin-polarised): from 40 s (bands at 5 k-points) to 2.5 min (bands at 291 k-points) on 16 vCPUs (Intel Xeon), summing to 7.9 min.", "BoltzTraP2, band interpolation and Boltzmann transport (22 atoms, 6 bands, 315 irreducible k-points): 5 s on 4 vCPUs (Intel Xeon).", "Together these used 2.1 vCPU-hours."]}}